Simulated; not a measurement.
{"material": "Pm-3m FeCo(110) on P-4m2 Si₃Ge(112) [diamond structure (110)]", "family": "metals on semiconductors and insulators", "design": {"substrate": "Si3Ge", "film": "FeCo", "fit": 1}, "method": "One abrupt interface between two stoichiometric slabs in vacuum, at 0 K, with the film strained to the substrate. Indices are on the axes of each space group's standard setting. Each crystal was relaxed beforehand in r²SCAN+rVV10 in VASP. The learned potential PET-MAD ranked its faces and endings, and with D3 chose the arrangement, and but for magnetic metals and some other magnets set the film's thinning and inner displacements and each slab's far face, which DFT holds as they are. r²SCAN+rVV10 in our DFT code (PAW, 480 eV, dipole correction) relaxed up to 6 Å on each side of the interface, and the same atoms of each slab alone, for up to three pairs of endings. The values are those of the pair with the highest work of separation less the cost of its two cuts, which is the potential's less what the bare slabs gain in DFT. Band edges are those of the unstrained bulk crystals in HSE06, plus any spin–orbit shift from r²SCAN in VASP, lined up by the atoms' potentials in each slab's middle, and followed to the interface along any field there.", "check_against_measurements": {"summary": "The barriers were compared with published measurements on 249 pairs, whatever face was measured and with a pair's two barriers related by its measured gap, and were 0.45 eV off for electrons and 0.53 for holes (root mean square), with the largest misses on wide gaps. Their differences between two substrates under one metal beat predicting none, though for electrons only narrowly without the gaps of over 5 eV, but those between two metals on one substrate didn't: they were 0.44 eV off against 0.38, though 70% of those measured at 0.2 eV or more had the right sign. The works were compared with those of 62 pairs, mostly from liquid drops on ceramics or glass and then raised by 28% (the median by which the solid metals' calculated surface energies exceed their liquids' measured surface tensions), and were 0.76 J/m² too high on average, most of all on nitrides, SiC and diamond, and their differences were worse than predicting none (1.04 against 0.54 J/m²). The dipole is unchecked. Where two metals' barriers were calculated to differ by 0.65 eV or more, the measured difference was typically a third of that, so a ranking of metals is the calculation's, and may not hold in real contacts. The 25 electron barriers that were calculated at 0.6 eV or less, with 1.5 eV or more for holes, were 0.5 eV too low on average. About a fifth of the library was added after this comparison: most of its magnets, ordered alloys and semimetals, every crystal of over 24 atoms, and those with Pr, Nd or a noble gas. Eleven electron barriers with those metals, seven of them Cr's, were then 0.77 eV off, or 0.43 without Cr on BN, which was 2.2 eV too low. Three more were stopped unfinished.", "properties": {"electron barrier": {"bar": "missed, with an error in a change of substrate of 0.63 eV, against a bar of 0.40 and 1.31 for predicting no change", "least_change_taken_as_resolved": "0.65 eV"}, "hole barrier": {"bar": "missed, with an error in a change of substrate of 0.80 eV, against a bar of 0.40 and 1.71 for predicting no change", "least_change_taken_as_resolved": "0.8 eV"}}, "failed": {"a barrier's change between two metals on one substrate": "an error of 0.44 eV, against a bar of 0.40 and 0.38 for predicting no change", "work of separation": "an error in a change of 1.04 J/m², against a bar of 0.45 and 0.54 for predicting no change"}}, "known_limit": "Against measurements of liquid metals on crystals with a gap, this method's works of separation did worse than predicting no change. They are those of ideal, clean faces, and can be many times the measured ones, above all on diamond, SiC and nitrides.", "warnings": ["Si₃Ge is a small ordered cell, which stands for a crystal whose mixed atoms are usually disordered. Its gap and band edges may differ from a random one's by a few tenths of an eV.", "Nothing tests how far the two crystals would react in time, or whether this interface could be grown. Other faces, endings or oxygen contents can give very different values."], "caution": "Some of these results are doubtful; see the notes after them.", "substrate": {"formula": "Si3Ge", "space_group": "P-4m2", "lattice_lengths_A": [3.868, 3.868, 5.496], "face": "(112)", "cells_in_the_ending": 1, "outer_planes_before_relaxing": "Si₃Ge, Si₃Ge at 2.0 Å", "on_the_relaxed_bare_face": "each element's outermost atom lies at a depth of 0.0 Å for Ge and 0.3 Å for Si", "hse06_gap_eV": 0.82, "r2scan_rvv10_gap_without_spin_orbit_coupling_eV": 0.47, "spin_orbit_coupling_included": true, "bare_ionisation_energy_eV": 5.25, "bare_electron_affinity_eV": 4.42}, "film": {"formula": "FeCo", "space_group": "Pm-3m", "lattice_lengths_A": [2.828, 2.828, 2.828], "face": "(110)", "cells_in_the_ending": 1, "outer_planes_before_relaxing": "FeCo, FeCo at 2.0 Å", "on_the_relaxed_bare_face": "each element's outermost atom lies at a depth of 0.0 Å for Fe and 0.1 Å for Co", "note": "The lattice lengths are the unstrained crystal's, and the bare levels the strained film's.", "bare_work_function_eV": 5.16}, "fit": "4 cells of FeCo(110) on 1 of Si₃Ge(112), with [001] along [1-10], in 42.4 Å² and 100 atoms; the film is strained by −3.0% and −3.3% in the plane and +3.5% along its normal", "values": {"electron_barrier_eV": 0.3, "hole_barrier_eV": 0.52, "work_of_separation_J_per_m2": 3.56, "shortest_distance_across_A": 2.27, "interface_dipole_eV": 0.43}, "standard_errors": {}, "definitions": {"electron_barrier_eV": "The substrate's conduction edge less the Fermi level.", "hole_barrier_eV": "The Fermi level less the substrate's valence edge.", "work_of_separation_J_per_m2": "The energy to part the interface into two relaxed slabs, with the film still strained.", "shortest_distance_across_A": "The shortest distance between an atom of the substrate and one of the film.", "interface_dipole_eV": "How far joining raises the film's levels against the substrate's, from where a common vacuum level puts them."}, "search": ["the learned potential PET-MAD, with D3's dispersion, relaxed 32 placings, and has a work of separation of 3.63 J/m² for this one", "Si₃Ge ends, before relaxing and in one cell of its face, in Si₃Ge, Si₃Ge at 2.0 Å", "FeCo ends, before relaxing and in one cell of its face, in FeCo, FeCo at 2.0 Å", "Si₃Ge's indices are on its ordered cell's axes, and its (112) is the (110) face of its parent diamond structure", "the far face of Si₃Ge, away from the interface, is capped with hydrogen, which the count of atoms includes", "the potential has no spin, and was given Cr in place of Fe and Ni in place of Co", "in the search, ferromagnetic FeCo kept its bulk's structure throughout"], "other_endings": [], "bonding": "shortest distance across 2.27 Å (Co–Si, the film's atom first); contacts within 1.17 times their covalent radii and 0.7 Å of both atoms' shortest: Co–Si 14.1 per nm² at 2.27–2.72 Å, Fe–Si 14.1 per nm² at 2.34–2.67 Å, Fe–Ge 4.7 per nm² at 2.43–2.44 Å, Co–Ge 4.7 per nm² at 2.75–2.77 Å", "structure": {"cell_A": [[5.47, 0.0, 0.0], [0.0, 7.754, 0.0], [0.0, 0.0, 48.0]], "symbols": "Si Ge Si Si Si Ge Si Si Si Ge Si Si Si Ge Si Si Si Ge Si Si Si Ge Si Si Si Ge Si Si Si Ge Si Si Si Ge Si Si Si Ge Si Si Si Ge Si Si Si Ge Si Si H H H H Fe Co Fe Co Fe Co Fe Co Fe Co Fe Co Fe Co Fe Co Fe Co Fe Co Fe Co Fe Co Fe Co Fe Co Fe Co Fe Co Fe Co Fe Co Fe Co Fe Co Fe Co Fe Co Fe Co Fe Co", "substrate_atoms": 52, "positions_from_the_learned_potential_A": [[1.41, 3.8, 7.8], [2.72, 5.78, 7.81], [2.72, 1.87, 7.83], [1.35, 7.72, 7.83], [4.11, 1.85, 9.72], [0.01, 3.82, 9.73], [5.47, 7.69, 9.75], [4.1, 5.77, 9.75], [1.37, 7.66, 11.65], [2.73, 1.87, 11.67], [2.74, 5.75, 11.67], [1.37, 3.84, 11.69], [4.1, 5.72, 13.59], [0.0, 7.68, 13.61], [0.0, 3.8, 13.61], [4.1, 1.89, 13.63], [1.37, 3.79, 15.53], [2.74, 5.75, 15.54], [2.74, 1.88, 15.54], [1.37, 7.71, 15.56], [4.1, 1.86, 17.46], [0.0, 3.82, 17.48], [0.0, 7.7, 17.48], [4.1, 5.78, 17.5], [1.37, 7.69, 19.4], [2.74, 1.89, 19.42], [2.74, 5.77, 19.42], [1.37, 3.85, 19.44], [4.1, 5.76, 21.34], [0.0, 7.72, 21.36], [0.0, 3.84, 21.36], [4.1, 1.92, 21.38], [1.37, 3.83, 23.28], [2.74, 5.79, 23.3], [2.74, 1.91, 23.3], [1.37, 7.75, 23.32], [4.1, 1.89, 25.22], [5.46, 3.85, 25.24], [5.46, 7.72, 25.22], [4.1, 5.8, 25.27], [1.39, 7.69, 27.1], [2.74, 1.91, 27.18], [2.74, 5.77, 27.19], [1.36, 3.87, 27.19], [3.98, 5.77, 29.2], [0.13, 0.06, 29.08], [0.12, 3.95, 29.16], [4.0, 1.96, 29.21], [0.53, 3.8, 6.59], [3.62, 5.8, 6.57], [3.58, 1.84, 6.6], [0.48, 7.72, 6.62], [1.48, 1.58, 41.43], [2.84, 3.52, 41.43], [1.48, 3.52, 39.36], [2.84, 1.58, 39.36], [1.48, 1.58, 37.29], [2.84, 3.52, 37.29], [1.48, 3.52, 35.22], [2.84, 1.58, 35.22], [1.48, 1.58, 33.15], [2.84, 3.52, 33.15], [1.48, 3.52, 31.08], [2.84, 1.58, 31.08], [1.48, 5.46, 41.43], [2.84, 7.39, 41.43], [1.48, 7.39, 39.36], [2.84, 5.46, 39.36], [1.48, 5.46, 37.29], [2.84, 7.39, 37.29], [1.48, 7.39, 35.22], [2.84, 5.46, 35.22], [1.48, 5.46, 33.15], [2.84, 7.39, 33.15], [1.48, 7.39, 31.08], [2.84, 5.46, 31.08], [4.21, 1.58, 41.43], [0.11, 3.52, 41.43], [4.21, 3.52, 39.36], [0.11, 1.58, 39.36], [4.21, 1.58, 37.29], [0.11, 3.52, 37.29], [4.21, 3.52, 35.22], [0.11, 1.58, 35.22], [4.21, 1.58, 33.15], [0.11, 3.52, 33.15], [4.21, 3.52, 31.08], [0.11, 1.58, 31.08], [4.21, 5.46, 41.43], [0.11, 7.39, 41.43], [4.21, 7.39, 39.36], [0.11, 5.46, 39.36], [4.21, 5.46, 37.29], [0.11, 7.39, 37.29], [4.21, 7.39, 35.22], [0.11, 5.46, 35.22], [4.21, 5.46, 33.15], [0.11, 7.39, 33.15], [4.21, 7.39, 31.08], [0.11, 5.46, 31.08]], "relaxed_positions_A": [[1.41, 3.8, 7.8], [2.72, 5.78, 7.81], [2.72, 1.87, 7.83], [1.35, 7.72, 7.83], [4.11, 1.85, 9.72], [0.01, 3.82, 9.73], [5.47, 7.69, 9.75], [4.1, 5.77, 9.75], [1.37, 7.66, 11.65], [2.73, 1.87, 11.67], [2.74, 5.75, 11.67], [1.37, 3.84, 11.69], [4.1, 5.72, 13.59], [0.0, 7.68, 13.61], [0.0, 3.8, 13.61], [4.1, 1.89, 13.63], [1.37, 3.79, 15.53], [2.74, 5.75, 15.54], [2.74, 1.88, 15.54], [1.37, 7.71, 15.56], [4.1, 1.86, 17.46], [0.0, 3.82, 17.48], [0.0, 7.7, 17.48], [4.1, 5.78, 17.5], [1.37, 7.69, 19.4], [2.74, 1.89, 19.42], [2.74, 5.77, 19.42], [1.37, 3.85, 19.44], [4.1, 5.76, 21.34], [0.0, 7.72, 21.36], [0.0, 3.84, 21.36], [4.1, 1.92, 21.38], [1.37, 3.83, 23.28], [2.74, 5.79, 23.3], [2.74, 1.91, 23.3], [1.37, 7.75, 23.32], [4.1, 1.88, 25.23], [5.47, 3.84, 25.23], [5.47, 7.72, 25.23], [4.1, 5.8, 25.27], [1.39, 7.69, 27.13], [2.74, 1.91, 27.2], [2.74, 5.76, 27.2], [1.35, 3.86, 27.19], [3.9, 5.72, 29.25], [0.07, -0.06, 29.1], [0.1, 3.84, 29.17], [3.92, 1.94, 29.27], [0.53, 3.8, 6.59], [3.62, 5.8, 6.57], [3.58, 1.84, 6.6], [0.48, 7.72, 6.62], [1.38, 1.87, 41.33], [2.75, 3.81, 41.33], [1.38, 3.81, 39.26], [2.75, 1.87, 39.26], [1.38, 1.87, 37.19], [2.75, 3.81, 37.19], [1.38, 3.82, 35.16], [2.75, 1.88, 35.16], [1.37, 1.89, 33.13], [2.76, 3.82, 33.15], [1.45, 3.83, 31.08], [2.76, 1.89, 31.21], [1.38, 5.75, 41.33], [2.75, 7.69, 41.33], [1.38, 7.69, 39.26], [2.75, 5.75, 39.26], [1.38, 5.75, 37.19], [2.75, 7.69, 37.19], [1.38, 7.69, 35.16], [2.75, 5.76, 35.16], [1.37, 5.76, 33.13], [2.76, 7.7, 33.14], [1.45, 7.7, 31.1], [2.75, 5.76, 31.21], [4.11, 1.87, 41.33], [0.01, 3.81, 41.33], [4.11, 3.81, 39.26], [0.01, 1.87, 39.26], [4.11, 1.87, 37.19], [0.01, 3.81, 37.19], [4.12, 3.82, 35.15], [0.01, 1.88, 35.16], [4.13, 1.88, 33.13], [0.01, 3.82, 33.12], [4.07, 3.83, 31.03], [0.05, 1.89, 31.06], [4.11, 5.75, 41.33], [0.01, 7.69, 41.33], [4.11, 7.69, 39.26], [0.01, 5.75, 39.26], [4.11, 5.75, 37.19], [0.01, 7.69, 37.19], [4.12, 7.69, 35.16], [0.01, 5.75, 35.16], [4.13, 5.76, 33.12], [0.02, 7.7, 33.11], [4.06, 7.7, 31.03], [0.04, 5.76, 31.04]], "largest_force_eV_per_A": 0.05}, "notes_on_the_results": {"warnings": ["Alone, the slab of Si₃Ge has states deep in its gap, as a face that isn't fully reconstructed does. Its bare levels, the dipole and the work may therefore be far from a real surface's, and so may the line-up where the crystals hardly bond."]}, "run_times": ["structure search with the learned potential PET-MAD and D3 (100 atoms): 197 s on 16 vCPUs (AMD EPYC).", "r²SCAN+rVV10 potentials and edges of a bulk crystal in our DFT code (4 atoms): 4 s on 16 vCPUs (AMD EPYC).", "HSE06 band edges of a bulk crystal in our DFT code (4 atoms): 7 s on 16 vCPUs (AMD EPYC).", "r²SCAN+rVV10 relaxation of a slab in our DFT code, 3 runs (48 to 100 atoms): 86 to 1,662 s each on 16 vCPUs (AMD EPYC, Intel Xeon).", "r²SCAN+rVV10 single point of a slab in our DFT code, 3 runs (48 to 100 atoms): 39 to 531 s each on 16 vCPUs (AMD EPYC, Intel Xeon)."]}